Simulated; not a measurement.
{"material": "F-43m GaP(110) on F-43m ZnTe(110)", "family": "junctions of semiconductors and insulators", "design": {"substrate": "ZnTe", "film": "GaP", "fit": 1}, "method": "One abrupt interface between two stoichiometric slabs in vacuum, at 0 K, with the film strained to the substrate. Indices are on the axes of each space group's standard setting. Each crystal was relaxed beforehand in r²SCAN+rVV10 in VASP. The learned potential PET-MAD ranked its faces and endings, and with D3 chose the arrangement, and but for magnetic metals and some other magnets set the film's thinning and inner displacements and each slab's far face, which DFT holds as they are. r²SCAN+rVV10 in our DFT code (PAW, 480 eV, dipole correction) relaxed up to 6 Å on each side of the interface, and the same atoms of each slab alone, for up to three pairs of endings. The values are those of the pair with the highest work of separation less the cost of its two cuts, which is the potential's less what the bare slabs gain in DFT. Band edges are those of the unstrained bulk crystals in HSE06, plus any spin–orbit shift from r²SCAN in VASP, lined up by the atoms' potentials in each slab's middle, and followed to the interface along any field there.", "check_against_measurements": {"summary": "The valence offsets were compared with published measurements on 103 pairs, whatever face was measured, and the conduction offsets on 40, many of them derived from measured gaps. They were 0.91 and 0.93 eV off (root mean square). Half of the valence offsets were within 0.38 eV, but 19 missed by over 1 eV, and the worst by 3.9 eV. Sorted afterwards, those with a face that is said to be made neutral by a partly filled plane, or with a warning of a field, did no better than predicting no change, and those with a gap of over 6 eV were about 1.2 eV off. The work and the dipole are unchecked. About a fifth of the library was added after this comparison: most of its magnets, ordered alloys and semimetals, every crystal of over 24 atoms, and those with Pr, Nd or a noble gas.", "properties": {"valence offset": {"bar": "missed, with a mean error in a change of 0.92 eV, against a bar of 0.35 and 1.76 for predicting no change", "least_change_taken_as_resolved": "0.95 eV"}, "conduction offset": {"bar": "missed, with a mean error in a change of 0.70 eV, against a bar of 0.35 and 1.42 for predicting no change", "least_change_taken_as_resolved": "0.95 eV"}}}, "known_limit": "Our DFT code often warns that a k-mesh, which is shifted off Γ, lacks the crystal's symmetry. For 107 bulk crystals with that warning, the HSE06 gaps were within 0.1 eV of VASP's. Its effect on the slabs is untested.", "warnings": ["Nothing tests how far the two crystals would react in time, or whether this interface could be grown. Other faces, endings or oxygen contents can give very different values."], "substrate": {"formula": "ZnTe", "space_group": "F-43m", "lattice_lengths_A": [6.085, 6.085, 6.085], "face": "(110)", "cells_in_the_ending": 1, "outer_planes_before_relaxing": "ZnTe, ZnTe at 2.2 Å", "on_the_relaxed_bare_face": "each element's outermost atom lies at a depth of 0.0 Å for Te and 0.7 Å for Zn", "hse06_gap_eV": 2.03, "r2scan_rvv10_gap_without_spin_orbit_coupling_eV": 1.83, "spin_orbit_coupling_included": true, "bare_ionisation_energy_eV": 5.37, "bare_electron_affinity_eV": 3.34}, "film": {"formula": "GaP", "space_group": "F-43m", "lattice_lengths_A": [5.434, 5.434, 5.434], "face": "(110)", "cells_in_the_ending": 1, "outer_planes_before_relaxing": "GaP, GaP at 1.9 Å", "on_the_relaxed_bare_face": "each element's outermost atom lies at a depth of 0.0 Å for P and 0.6 Å for Ga", "note": "The lattice lengths are the unstrained crystal's, and the bare levels the strained film's.", "hse06_gap_eV": 2.21, "r2scan_rvv10_gap_without_spin_orbit_coupling_eV": 1.79, "spin_orbit_coupling_included": true, "bare_ionisation_energy_eV": 5.65, "bare_electron_affinity_eV": 3.44}, "fit": "4 cells of GaP(110) on 3 of ZnTe(110), with [1-10] along [1-1-2], in 78.6 Å² and 134 atoms; the film is strained by −3.0% and −3.0% in the plane and +1.9% along its normal", "values": {"valence_offset_eV": -0.12, "conduction_offset_eV": 0.06, "work_of_separation_J_per_m2": 0.42, "shortest_distance_across_A": 2.32, "interface_dipole_eV": 0.17, "alignment": "between types I and II, as the two conduction edges are nearly level"}, "standard_errors": {}, "definitions": {"valence_offset_eV": "The film's valence edge less the substrate's.", "conduction_offset_eV": "The film's conduction edge less the substrate's.", "work_of_separation_J_per_m2": "The energy to part the interface into two relaxed slabs, with the film still strained.", "shortest_distance_across_A": "The shortest distance between an atom of the substrate and one of the film.", "interface_dipole_eV": "How far joining raises the film's levels against the substrate's, from where a common vacuum level puts them."}, "search": ["the learned potential PET-MAD, with D3's dispersion, relaxed 32 placings, and has a work of separation of 0.42 J/m² for this one", "ZnTe ends, before relaxing and in one cell of its face, in ZnTe, ZnTe at 2.2 Å", "GaP ends, before relaxing and in one cell of its face, in GaP, GaP at 1.9 Å"], "other_endings": [], "bonding": "shortest distance across 2.32 Å (P–Zn, the film's atom first); contacts within 1.17 times their covalent radii and 0.7 Å of both atoms' shortest: P–Zn 2.5 per nm² at 2.32–2.40 Å, Ga–Zn 1.3 per nm² at 2.40 Å, P–Te 1.3 per nm² at 2.49 Å, Ga–Te 2.5 per nm² at 2.68–2.69 Å", "structure": {"cell_A": [[4.303, 6.085, 0.0], [-8.606, 6.085, 0.0], [0.0, 0.0, 50.4]], "symbols": "Zn Te Zn Te Zn Te Zn Te Zn Te Zn Te Zn Te Zn Te Zn Te Zn Te Zn Te Zn Te Zn Te Zn Te Zn Te Zn Te Zn Te Zn Te Zn Te Zn Te Zn Te Zn Te Zn Te Zn Te Zn Te Zn Te Zn Te Ga P Ga P Ga P Ga P Ga P Ga P Ga P Ga P Ga P Ga P Ga P Ga P Ga P Ga P Ga P Ga P Ga P Ga P Ga P Ga P Ga P Ga P Ga P Ga P Ga P Ga P Ga P Ga P Ga P Ga P Ga P Ga P Ga P Ga P Ga P Ga P Ga P Ga P Ga P Ga P", "substrate_atoms": 54, "positions_from_the_learned_potential_A": [[-4.31, 5.62, 7.23], [-2.15, 10.49, 6.5], [-2.15, 9.14, 8.76], [-4.31, 7.61, 8.87], [-4.3, 12.16, 11.01], [-2.15, 10.63, 10.97], [-2.15, 9.13, 13.14], [-4.3, 7.61, 13.14], [-4.3, 6.09, 15.29], [-2.15, 10.65, 15.29], [-2.15, 9.13, 17.44], [-4.3, 7.61, 17.44], [-4.26, 6.13, 19.63], [-6.43, 4.65, 19.51], [-2.07, 9.21, 21.6], [-4.31, 7.83, 21.68], [-4.5, 6.94, 24.15], [-5.97, 4.66, 23.72], [-4.31, 11.7, 7.23], [2.15, 4.4, 6.5], [2.15, 3.06, 8.76], [-0.0, 1.53, 8.87], [0.0, 6.07, 11.01], [2.15, 4.55, 10.97], [-6.45, 9.13, 13.14], [-0.0, 1.52, 13.14], [0.0, 0.0, 15.29], [2.15, 4.56, 15.29], [2.15, 3.04, 17.44], [-0.0, 1.52, 17.44], [-0.02, 0.02, 19.61], [2.13, 4.57, 19.54], [1.97, 2.97, 21.6], [0.04, 1.26, 21.92], [-4.19, 11.28, 23.96], [1.82, 4.69, 23.62], [-0.01, 5.62, 7.23], [-2.15, 4.4, 6.5], [-2.15, 3.06, 8.76], [-0.0, 7.61, 8.87], [-4.3, 6.07, 11.01], [-2.15, 4.55, 10.97], [-2.15, 3.04, 13.14], [0.0, 7.61, 13.14], [-0.0, 6.09, 15.29], [-2.15, 4.56, 15.29], [-2.15, 3.04, 17.44], [-0.0, 7.61, 17.44], [-0.02, 6.04, 19.53], [-2.15, 4.52, 19.67], [-2.04, 2.81, 21.74], [-0.02, 7.63, 21.62], [-0.15, 6.42, 23.91], [-2.11, 4.64, 23.67], [-3.48, 9.67, 43.27], [-3.61, 7.48, 43.9], [-2.72, 6.86, 41.79], [-4.84, 10.63, 41.67], [-3.78, 9.89, 39.72], [-3.75, 7.58, 39.77], [-2.72, 6.85, 37.79], [-4.84, 10.63, 37.79], [-3.8, 9.9, 35.84], [-3.77, 7.59, 35.84], [-2.72, 6.85, 33.88], [-4.84, 10.63, 33.88], [-3.8, 9.9, 31.92], [-3.77, 7.59, 31.92], [-2.7, 6.84, 30.0], [-4.86, 10.65, 30.0], [-3.68, 9.88, 28.17], [-3.76, 7.6, 28.1], [-2.99, 6.99, 26.0], [-4.65, 10.58, 26.2], [0.82, 6.63, 43.27], [0.69, 4.44, 43.9], [1.58, 3.82, 41.79], [-0.53, 7.59, 41.67], [0.52, 6.84, 39.72], [0.56, 4.53, 39.77], [1.58, 3.81, 37.79], [-0.54, 7.59, 37.79], [0.5, 6.85, 35.84], [0.54, 4.55, 35.84], [1.58, 3.81, 33.88], [-0.54, 7.59, 33.88], [0.5, 6.85, 31.92], [0.54, 4.55, 31.92], [1.56, 3.81, 29.94], [-0.52, 7.58, 29.94], [0.4, 6.83, 27.9], [0.55, 4.53, 27.94], [1.79, 3.73, 26.13], [-0.67, 7.47, 25.92], [-5.63, 6.63, 43.27], [-5.77, 4.44, 43.9], [-4.88, 3.82, 41.79], [-6.99, 7.59, 41.67], [-5.93, 6.84, 39.72], [-5.9, 4.53, 39.77], [-4.88, 3.81, 37.79], [-6.99, 7.59, 37.79], [-5.95, 6.85, 35.84], [-5.92, 4.55, 35.84], [-4.88, 3.81, 33.88], [-6.99, 7.59, 33.88], [-5.95, 6.85, 31.92], [-5.92, 4.55, 31.92], [-4.83, 3.81, 29.98], [-7.01, 7.58, 29.95], [-5.94, 6.88, 27.98], [-5.83, 4.55, 28.02], [-4.95, 3.68, 26.01], [-6.82, 7.53, 25.87], [-1.33, 3.59, 43.27], [-1.46, 1.4, 43.9], [-0.57, 0.77, 41.79], [-2.69, 4.55, 41.67], [-1.63, 3.8, 39.72], [-1.59, 1.49, 39.77], [-0.57, 0.77, 37.79], [-2.69, 4.55, 37.79], [-1.65, 3.81, 35.84], [-1.62, 1.51, 35.84], [-0.57, 0.77, 33.88], [-2.69, 4.55, 33.88], [-1.65, 3.81, 31.92], [-1.62, 1.51, 31.92], [-0.59, 0.78, 29.99], [-2.65, 4.54, 29.95], [-1.63, 3.81, 27.95], [-1.7, 1.53, 28.04], [-0.22, 0.65, 26.56], [-2.82, 4.61, 26.07]], "relaxed_positions_A": [[-4.31, 5.62, 7.23], [-2.15, 10.49, 6.5], [-2.15, 9.14, 8.76], [-4.31, 7.61, 8.87], [-4.3, 12.16, 11.01], [-2.15, 10.63, 10.97], [-2.15, 9.13, 13.14], [-4.3, 7.61, 13.14], [-4.3, 6.09, 15.29], [-2.15, 10.65, 15.29], [-2.15, 9.13, 17.44], [-4.3, 7.61, 17.44], [-4.27, 6.14, 19.65], [-6.43, 4.65, 19.51], [-2.08, 9.2, 21.61], [-4.32, 7.82, 21.73], [-4.66, 7.02, 24.24], [-5.96, 4.67, 23.71], [-4.31, 11.7, 7.23], [2.15, 4.4, 6.5], [2.15, 3.06, 8.76], [-0.0, 1.53, 8.87], [0.0, 6.07, 11.01], [2.15, 4.55, 10.97], [-6.45, 9.13, 13.14], [0.0, 1.52, 13.14], [0.0, 0.0, 15.29], [2.15, 4.56, 15.29], [2.15, 3.04, 17.44], [0.0, 1.52, 17.44], [-0.02, 0.02, 19.61], [2.13, 4.57, 19.53], [1.97, 2.97, 21.59], [0.04, 1.25, 21.91], [-4.19, 11.25, 23.92], [1.83, 4.69, 23.6], [-0.01, 5.62, 7.23], [-2.15, 4.4, 6.5], [-2.15, 3.06, 8.76], [-0.0, 7.61, 8.87], [-4.3, 6.07, 11.01], [-2.15, 4.55, 10.97], [-2.15, 3.04, 13.14], [0.0, 7.61, 13.14], [0.0, 6.09, 15.29], [-2.15, 4.56, 15.29], [-2.15, 3.04, 17.44], [0.0, 7.61, 17.44], [-0.03, 6.03, 19.53], [-2.16, 4.51, 19.67], [-2.05, 2.78, 21.73], [-0.03, 7.62, 21.61], [-0.15, 6.42, 23.91], [-2.06, 4.59, 23.69], [-3.47, 9.68, 43.29], [-3.6, 7.49, 43.92], [-2.71, 6.86, 41.81], [-4.83, 10.64, 41.69], [-3.77, 9.89, 39.74], [-3.74, 7.58, 39.79], [-2.71, 6.86, 37.81], [-4.83, 10.64, 37.81], [-3.79, 9.9, 35.85], [-3.76, 7.59, 35.85], [-2.71, 6.86, 33.9], [-4.83, 10.64, 33.9], [-3.79, 9.9, 31.94], [-3.76, 7.59, 31.94], [-2.7, 6.85, 30.01], [-4.86, 10.65, 30.01], [-3.68, 9.9, 28.17], [-3.75, 7.6, 28.1], [-2.99, 6.99, 25.97], [-4.63, 10.58, 26.18], [0.83, 6.63, 43.29], [0.7, 4.45, 43.92], [1.59, 3.82, 41.81], [-0.52, 7.59, 41.69], [0.53, 6.85, 39.74], [0.57, 4.54, 39.79], [1.59, 3.81, 37.81], [-0.53, 7.59, 37.81], [0.51, 6.86, 35.85], [0.55, 4.55, 35.85], [1.59, 3.81, 33.9], [-0.53, 7.59, 33.9], [0.51, 6.86, 31.94], [0.55, 4.55, 31.94], [1.56, 3.81, 29.95], [-0.51, 7.58, 29.95], [0.41, 6.84, 27.91], [0.55, 4.54, 27.94], [1.8, 3.75, 26.13], [-0.67, 7.48, 25.91], [-5.62, 6.63, 43.29], [-5.76, 4.45, 43.92], [-4.87, 3.82, 41.81], [-6.98, 7.59, 41.69], [-5.92, 6.85, 39.74], [-5.89, 4.54, 39.79], [-4.86, 3.81, 37.81], [-6.98, 7.59, 37.81], [-5.94, 6.86, 35.85], [-5.91, 4.55, 35.85], [-4.86, 3.81, 33.9], [-6.98, 7.59, 33.9], [-5.94, 6.86, 31.94], [-5.91, 4.55, 31.94], [-4.82, 3.81, 29.99], [-7.0, 7.58, 29.96], [-5.93, 6.88, 27.99], [-5.82, 4.56, 28.02], [-4.97, 3.69, 25.99], [-6.79, 7.56, 25.87], [-1.32, 3.59, 43.29], [-1.45, 1.4, 43.92], [-0.56, 0.78, 41.81], [-2.68, 4.55, 41.69], [-1.62, 3.8, 39.74], [-1.58, 1.49, 39.79], [-0.56, 0.77, 37.81], [-2.68, 4.55, 37.81], [-1.64, 3.81, 35.85], [-1.61, 1.51, 35.85], [-0.56, 0.77, 33.9], [-2.68, 4.55, 33.9], [-1.64, 3.81, 31.94], [-1.61, 1.51, 31.94], [-0.59, 0.78, 29.99], [-2.64, 4.54, 29.96], [-1.64, 3.83, 27.94], [-1.68, 1.53, 28.03], [-0.2, 0.65, 26.54], [-2.83, 4.61, 26.06]], "largest_force_eV_per_A": 0.077}, "run_times": ["structure search with the learned potential PET-MAD and D3 (134 atoms): 203 s on 16 vCPUs (AMD EPYC).", "r²SCAN+rVV10 potentials and edges of a bulk crystal in our DFT code, 2 runs (2 atoms): 3 to 4 s each on 16 vCPUs (AMD EPYC).", "HSE06 band edges of a bulk crystal in our DFT code, 2 runs (2 atoms): 8 to 26 s each on 16 vCPUs (Intel Xeon).", "r²SCAN+rVV10 relaxation of a slab in our DFT code, 3 runs (54 to 134 atoms): 25 to 196 s each on 16 vCPUs (AMD EPYC, Intel Xeon).", "r²SCAN+rVV10 single point of a slab in our DFT code, 3 runs (54 to 134 atoms): 31 to 249 s each on 16 vCPUs (AMD EPYC, Intel Xeon)."]}